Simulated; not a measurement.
{"formula": "Fr2LiGdAt6", "space_group": "Fm-3m", "property": "magnetic ground state among collinear orders", "method": {"name": "r²SCAN+rVV10", "program": "dft", "known_error": "On compounds whose moments are Gd's in our tests, it told rightly whether a magnet has a net moment or is an antiferromagnet in 74 of 88, and gave a net moment to 14 of the 68 antiferromagnets."}, "notes": ["The moments are spins alone, and a site's is that within a sphere whose radius is about 0.4 of its atom's shortest bond.", "The values with spin–orbit coupling rest on a further run, with no atom moved and the spins started along c. All the others leave it out.", "Nearly all the compounds of At and Fr from which the hull is built are copies of like elements' compounds, so a missing competing phase is likelier than usual.", "Spin–orbit coupling, left out unless a result names it, is strong in At. In our r²SCAN tests it raised four astatides' formation energies by 0.2 eV per At atom, lowered KAtF₄'s by as much, and narrowed the astatides' gaps by up to 0.9 eV.", "The gap in r²SCAN+rVV10 is typically 20 to 30% too narrow, by our tests.", "With spin–orbit coupling a gap in r²SCAN+rVV10 is usually too narrow, so it needn't be nearer the real one than the gap without."], "caution": "Some of these results are doubtful; see the notes after them.", "structure": {"cell": {"a": 12.26}, "sites": [["Fr", "8c", 0.25, 0.25, 0.25], ["Li", "4a", 0, 0, 0], ["Gd", "4b", 0.5, 0.5, 0.5], ["At", "24e", 0.2462, 0, 0]], "relaxed_in": "r²SCAN+rVV10", "starting_structure": "a guess, made by putting other elements into another crystal's structure, with its cell estimated from like compounds, by learned potentials and a fit to DFT's volumes"}, "values": {"magnetic_order": "antiferromagnetic", "kind_of_order_is_decided_in_this_method": false, "net_moment_μB_per_formula_unit": 0.0, "site_moments_μB": {"Gd": [7.01, -7.01]}, "with_spin_orbit": {"sizes_of_spin_moments_μB": {"Gd": 6.99}}, "without_it_on_the_same_k_points": {"sizes_of_spin_moments_μB": {"Gd": 7.01}}, "list_of_orders": [{"order": "the ground state's order (spins opposed in half of the Gd–Gd pairs at 8.67 Å)", "energy_meV_per_magnetic_atom": -0.5}, {"order": "spins opposed in 2/3 of the Gd–Gd pairs at 8.67 Å", "energy_meV_per_magnetic_atom": -0.4}, {"order": "parallel spins", "energy_meV_per_magnetic_atom": 0}]}, "ground_state": {"method": "r²SCAN+rVV10", "program": "dft", "energy_above_hull_meV_per_atom": 5}, "notes_on_the_results": {"notes": ["By their coarse meshes of k-points, the list's energies can be several meV off.", "The magnetic order is undecided, since the lowest states are too close to rank with confidence. One of them has a net moment of 7.0 μB per formula unit, and the values are for another. Spins are opposed in half of the Gd–Gd pairs at 8.67 Å and in all at 12.26 Å. The spins form alternating (111) layers, 7.1 Å apart. With its spins parallel, the net moment is 7.00 μB per formula unit, which counts the spin outside the spheres too. The spins lie 8.7 Å or more apart and hardly couple, so they would be paramagnetic at all but the lowest temperatures.", "This is the lowest state found from three collinear starts. The list's distances and energies, per Gd, are from rougher runs with fewer k-points, on the structure relaxed from parallel spins. With the full k-points, and relaxed only where that promised a gain, this state lies 0.3 meV per Gd below parallel spins. Relaxing this order promised next to no gain, so its structure is the one to which the parallel start relaxed.", "The ground state's band edges weren't searched for again with spin–orbit coupling, so its gap with that may be too wide."]}}